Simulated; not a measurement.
{"film": "amorphous In–Ga oxide (In:Ga = 1:2)", "defect": "one added F", "series": "Added F atoms in amorphous In–Ga oxide (In:Ga = 1:2), from site to site", "method": "Plane-wave PAW DFT in our DFT code, at the one k-point (¼, ¼, ¼) and at the film's own fixed lattice. r²SCAN found the structures, with the middle of a smooth cutoff at 330 eV in the searches and then at 540 eV. HSE06, DD-PBE0 and HISS are single points at those structures, at 510 eV. DD-PBE0 has 1/ε∞ = 0.284 of exact exchange, by the film's calculated ε∞, and HISS is a double range-separated hybrid. An even number of electrons was relaxed without spin, and then tested for a lower magnetic state in r²SCAN, but not in the hybrids. \"HSE06, relaxed\" is no single point, but has each structure converged again in HSE06. At each charge DFT relaxed starting structures about the site. Where a first round of those gave a form of the wanted sort, with an even number of electrons, a learned potential proposed more. The lowest form of that sort was taken, which needn't be the lowest in the cell. Where hops were searched, it then settled, step by step, into any lower minimum that it reaches with its charge kept, either over less than 0.2 eV or, if that minimum is no hop away, by a way no higher than its lowest hop. The film wasn't annealed about it. Only the ion F⁻ was searched, between the film's atoms or in the place of an O that it pushes out. The first starts lay within about 3.5 Å of the chosen O, and were followed wherever they relaxed to. A hop moves the defect by over 1.5 Å, or changes which anions are bonded to each other. It keeps its charge all the way, and in r²SCAN has a barrier back of at least 0.15 eV. Ways on which the charge leaves for a band weren't aimed at, and don't count. A move of under 2.5 Å counts only if the ion both loses a metal and gains one. Changing places with an O was hardly searched. A hop may only cross the void that it's in, and leaving that can take several times as much, so the lowest doesn't show how mobile it is. A hop's barrier is r²SCAN's highest saddle over the start, with no zero-point energy or correction for images. Where it has several, those within 0.1 eV of that one were tested too, and some lower ones, as where its prefactor is large. Its rate adds the waiting time over any of them that lengthens the wait by a quarter or more in some method. An untested one may still be the slowest. A rate is along that one way, and counts no time in any minimum but the start. A hop's end may fall further. A single hop may be undone, so these aren't the activation energies of diffusion. Climbing-image nudged elastic bands (NEBs) ran towards the likeliest neighbouring minima. A saddle was sought at each hump, and any that converged was relaxed down both sides, until saddles, or NEBs with no hump, joined the two ends, or a few rounds had run. The lowest hops found are given, with each sort of end in turn. Rates are from harmonic transition-state theory with quantum modes and no thermal expansion, times Skodje and Truhlar's tunnelling factor for a parabolic barrier. A prefactor is one saddle's rate divided by exp(−barrier/kT), so it includes the zero-point energy, which the barrier leaves out. Every method's rate has r²SCAN's prefactor, in which any other mode within 15 cm⁻¹ of zero counts as 15. The modes are the whole cell's, at the lower cutoff. Structures and charges are r²SCAN's. A way that was still unjoined after a few rounds of NEBs was dropped, unless those put it under every joined hop, in which case more were run. In, Ga and Zn count as bonded to O, F or N within 2.65, 2.35 and 2.5 Å, and to Cl within 0.35 more. Two anions are bonded within 2.1 Å, or 2.3 with Cl. A metal's count of O leaves out an added O₂. Its bond to O is broken or made if it passes that length by 0.15 Å on both sides.", "film's_making": "The film is modelled by 8 cubic, periodic and stoichiometric cells of 180 atoms, with no surface and no hydrogen of their own. A learned potential cooled each from a melt, at 10 K/ps from 1,900 to 700 K, at no pressure. r²SCAN relaxed the cells to zero pressure, though a cube keeps a shear stress of about 1 GPa, and aged them: it put a vacancy (neutral, and +2) or a proton at each O, or a hydride beside each metal atom, relaxed, undid that and relaxed again, and kept any form that was over 0.04 eV lower with no O–O or metal–metal bond. A wider search can still find lower ones. A sputtered or ALD film isn't made so, and its structure may differ.", "known_errors": "At 14 sites of seven such defects in two compositions, r²SCAN's search was repeated with about twice the starts and paths. Two, of F and Cl in an O's place, found lower starts and hadn't ended. Of the others' 14 lowest barriers, eight stayed within 0.05 eV, and six fell, by 3 to 23%, so a lower hop is often missed. Converged again in cells four times as large, in r²SCAN at the lower cutoff, 13 barriers moved by 0.06 eV (root mean square; 4% of their mean), and one of them by about 20%. Another, which moves 26 atoms, didn't converge there. At the same structures, 94 r²SCAN barriers, none of them O₂'s, differed in VASP by 0.05 eV (root mean square; 4% of their mean), and the oxide ion's by 9%. Against the RPA at the same structures, 131 barriers of F, Cl, N₂ and the oxide ion differed by 8% in r²SCAN, 4% in HSE06, 5% in DD-PBE0 and 14% in HISS (root mean squares, over their mean of 1.3 eV). These defects' prefactors weren't tested, and nor was the harmonic approximation.", "lab_check": "We know of no measured barrier or rate that is surely this defect's, so these values are unchecked.", "cell": {"atoms": "In24 Ga48 O108", "side_Å": 13.04, "film's_density_g/cm³": 5.82}, "site": "cell 5, site 87, an O that was chosen at random, apart from its cell's others", "charges": [{"charge": "−1", "start": {"it_is": "a fluoride ion", "its_anions": [{"atom": "F", "its_metals_(and_how_many_O_each_has)": "Ga at 1.87 Å (5 O)", "Bader_charge_e": -0.8}]}, "search": "21 relaxations at neighbouring places, 33 NEBs and 48 saddles, some of which may be the same", "hops": [{"hop": "F moves to another place", "its_move_Å": 2.74, "its_metals": {"kept": "none", "lost": "Ga", "gained": "Ga2"}, "saddles_on_the_way": 2, "film's_change": {"furthest_move": "F by 2.74 Å", "move_over_0.5_Å": "1 F, 3 O and 1 In", "bonds_broken": "1 In–O and 3 Ga–O", "bonds_made": "4 In–O"}, "saddle": {"its_unstable_mode_moves_most": "F", "its_anions": [{"atom": "F", "its_metals_(and_how_many_O_each_has)": "Ga at 1.89 Å (4 O)", "Bader_charge_e": -0.81}], "atoms_within_3.5_Å_of_the_moving_F_xyz": "F 0.00 0.00 0.00; Ga 1.38 -1.21 -0.44; O 0.04 -2.01 -1.47; O 2.68 -0.01 0.29; O 0.99 2.40 0.76; O 1.15 -2.12 1.26; Ga -0.25 -1.33 2.37; Ga -0.86 -0.75 -2.51; O -2.39 1.42 0.41; In -0.95 2.87 -0.05; O -2.48 -0.83 -1.69; O 1.29 -0.08 2.87; O -0.35 0.85 -3.11; Ga 2.66 1.84 0.27; O -1.32 0.04 3.13; Ga -3.44 0.06 -0.29; Ga 2.77 -0.85 1.96", "imaginary_wavenumber_cm⁻¹": 122}, "end": {"it_is": "a fluoride ion", "its_anions": [{"atom": "F", "its_metals_(and_how_many_O_each_has)": "Ga at 1.99 Å (4 O), Ga at 2.01 Å (4 O)", "Bader_charge_e": -0.8}]}, "end_over_the_start_eV": {"r²SCAN": 0.24, "HSE06": 0.21, "DD-PBE0": 0.18, "HISS": 0.1, "HSE06, relaxed": 0.2}, "barrier_eV": {"r²SCAN": 1.1, "HSE06": 1.11, "DD-PBE0": 1.1, "HISS": 1.08, "HSE06, relaxed": 1.11}, "barrier's_range_across_methods": {"eV": 0.04, "percent_of_their_mean": 3}, "zero-point_change_eV": 0.03, "rates": {"100 °C": {"prefactor_THz": 0.32, "log10_of_the_rate_per_second": {"r²SCAN": -3.4, "HSE06": -3.5, "DD-PBE0": -3.3, "HISS": -3.0, "HSE06, relaxed": -3.5}, "range_in_decades": 0.5}, "250 °C": {"prefactor_THz": 0.37, "log10_of_the_rate_per_second": {"r²SCAN": 0.9, "HSE06": 0.9, "DD-PBE0": 1.0, "HISS": 1.2, "HSE06, relaxed": 0.8}, "range_in_decades": 0.4}, "400 °C": {"prefactor_THz": 0.39, "log10_of_the_rate_per_second": {"r²SCAN": 3.3, "HSE06": 3.3, "DD-PBE0": 3.4, "HISS": 3.5, "HSE06, relaxed": 3.3}, "range_in_decades": 0.3}}}, {"hop": "F moves to another place", "its_move_Å": 2.83, "its_metals": {"kept": "none", "lost": "Ga", "gained": "Ga2"}, "saddles_on_the_way": 2, "film's_change": {"furthest_move": "F by 2.83 Å", "move_over_0.5_Å": "1 F, 5 O and 1 Ga", "bonds_broken": "1 In–O and 2 Ga–O", "bonds_made": "2 In–O and 2 Ga–O"}, "saddle": {"its_unstable_mode_moves_most": "F", "its_anions": [{"atom": "F", "its_metals_(and_how_many_O_each_has)": "Ga at 1.90 Å (4 O)", "Bader_charge_e": -0.81}], "atoms_within_3.5_Å_of_the_moving_F_xyz": "F 0.00 0.00 0.00; Ga -1.29 1.26 -0.62; Ga -1.68 -1.02 1.35; O 0.09 -1.55 1.97; O -2.45 -0.35 -0.40; O 2.05 -0.74 -1.36; O -0.18 1.61 -2.12; O -0.58 2.59 0.48; Ga 1.29 0.62 -2.42; O -1.90 0.76 1.97; Ga 1.67 -0.49 2.37; Ga -1.92 -1.68 -1.57; O -1.64 -2.64 0.24; Ga -0.63 2.15 2.31; Ga 1.41 -2.45 -1.59; O 0.62 0.92 3.09; O -0.32 -2.45 -2.32", "imaginary_wavenumber_cm⁻¹": 68}, "end": {"it_is": "a fluoride ion", "its_anions": [{"atom": "F", "its_metals_(and_how_many_O_each_has)": "Ga at 1.89 Å (4 O), Ga at 2.04 Å (5 O)", "Bader_charge_e": -0.8}]}, "end_over_the_start_eV": {"r²SCAN": 0.94, "HSE06": 1.02, "DD-PBE0": 1.05, "HISS": 1.19, "HSE06, relaxed": 0.99}, "barrier_eV": {"r²SCAN": 1.3, "HSE06": 1.3, "DD-PBE0": 1.3, "HISS": 1.34, "HSE06, relaxed": 1.29}, "barrier's_range_across_methods": {"eV": 0.06, "percent_of_their_mean": 4}, "zero-point_change_eV": 0.01, "rates": {"100 °C": {"prefactor_THz": 2.4, "log10_of_the_rate_per_second": {"r²SCAN": -5.2, "HSE06": -5.1, "DD-PBE0": -5.2, "HISS": -5.8, "HSE06, relaxed": -5.0}, "range_in_decades": 0.8}, "250 °C": {"prefactor_THz": 2.5, "log10_of_the_rate_per_second": {"r²SCAN": -0.1, "HSE06": -0.1, "DD-PBE0": -0.1, "HISS": -0.5, "HSE06, relaxed": 0.0}, "range_in_decades": 0.5}, "400 °C": {"prefactor_THz": 2.6, "log10_of_the_rate_per_second": {"r²SCAN": 2.7, "HSE06": 2.7, "DD-PBE0": 2.7, "HISS": 2.3, "HSE06, relaxed": 2.8}, "range_in_decades": 0.4}}}], "barriers_of_the_other_hops_that_were_found,_in_r²SCAN_at_the_lower_cutoff_eV": [1.29, 1.38, 2.03, 2.06, 2.55], "notes": ["r²SCAN's search also met a minimum 0.19 eV under the start, with the defect 4.0 Å away and 8 of the atoms moved by over 0.5 Å."]}], "note_on_the_runs": "A run of rough relaxations has up to four, with the time of all and the steps of the longest.", "run_times": ["rough r²SCAN relaxations of a search, in our DFT code, 6 runs (181 atoms): 181 to 2,237 s each on 4 vCPUs (AMD EPYC 9755, Intel Xeon).", "rough r²SCAN bands, with their saddles and descents, in our DFT code, 33 runs (181 atoms): 523 to 9,972 s each on 4 vCPUs (AMD EPYC, AMD EPYC 9755, Intel Xeon).", "r²SCAN saddle search and single point, in our DFT code, 2 runs (181 atoms): 306 to 416 s each on 8 vCPUs (AMD EPYC 9755).", "single points in HSE06, DD-PBE0, HISS, with the search for lower states, in our DFT code, 4 runs (181 atoms): 42 to 56 s each on one H100.", "HSE06 saddle search and single point, in our DFT code, 2 runs (181 atoms): 30 to 35 s each on one H100.", "r²SCAN relaxation and single point, in our DFT code, 2 runs (181 atoms): 300 to 314 s each on 8 vCPUs (AMD EPYC 9755).", "HSE06 relaxation and single point, in our DFT code, 2 runs (181 atoms): 32 to 33 s each on one H100.", "the whole cell's rough r²SCAN force constants, by finite differences, in our DFT code, 3 runs (181 atoms): 228 to 255 s each on one H100."]}